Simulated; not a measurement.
{"material": "amorphous Si₅₈Al₄₂ oxynitride with 33% N", "family": "silicate, aluminate and oxynitride glasses", "design": {"Al": 42, "Mg": 0, "Sr": 0, "La": 0, "Y": 0, "Sc": 0, "Ta": 0, "Ti": 0, "nitrogen": 33}, "nominal_atomic_percent": {"Si": 22.87, "Al": 16.56, "O": 40.59, "N": 19.99}, "method": "One small cell of this glass, which a learned potential quenched from the melt. r²SCAN in the DFT code relaxed the atoms without spin, in a cell whose volume the potential had set, and HSE06 was run on the result. A gap lies between a cell's highest filled and lowest empty levels at Γ, so tail and defect states count. The formation energy is from the elements' crystals and O₂ and N₂ molecules, with no correction. The quench is many orders of magnitude faster than any real melt's, and the glass has no hydrogen or pores, so a deposited film may be denser or lighter. This composition may crystallise, unmix or lose nitrogen when it is really melted.", "check_against_measurements": "None of these values has been checked against measurements.", "atoms_in_the_cell": {"Al": 13, "N": 17, "O": 32, "Si": 19}, "shows_crystalline_order": false, "formation_energy_ev_per_atom": -2.239, "r2scan_gap_ev": 3.435, "hse06_gap_ev": 4.398, "relaxation": {"converged": true, "steps": 9, "energy_change_ev": -0.121, "largest_force_left_ev_per_angstrom": 0.014}, "structure_from_the_learned_potential": {"cubic_cell_side_angstrom": 9.979, "positions_angstrom": {"Al": [[7.868, 4.848, 2.134], [8.876, 6.466, 7.189], [9.627, 1.313, 6.702], [9.573, 3.884, 6.839], [9.65, 3.045, 0.234], [4.184, 7.17, 3.532], [7.409, 2.723, 4.616], [6.306, 7.621, 7.155], [2.858, 4.808, 3.379], [3.098, 8.831, 7.295], [4.806, 2.763, 9.144], [2.1, 1.417, 5.502], [3.711, 5.837, 6.324]], "N": [[5.814, 8.111, 3.428], [3.863, 1.838, 5.308], [8.281, 8.764, 3.571], [5.263, 1.605, 7.731], [5.505, 6.066, 6.77], [0.439, 4.066, 8.648], [8.168, 1.947, 0.31], [6.176, 3.397, 5.844], [1.149, 2.436, 6.76], [1.958, 1.518, 3.673], [9.291, 6.758, 9.015], [8.328, 5.921, 3.682], [7.966, 7.819, 6.349], [0.373, 7.637, 4.813], [7.454, 3.141, 2.818], [2.696, 7.312, 6.489], [8.567, 9.14, 0.549]], "O": [[4.271, 6.008, 9.687], [6.683, 7.034, 9.142], [5.57, 2.386, 0.689], [3.158, 8.093, 0.847], [9.475, 0.091, 5.56], [3.862, 5.7, 4.552], [4.618, 0.02, 9.87], [7.957, 4.879, 7.319], [2.877, 8.242, 3.865], [6.393, 0.965, 4.861], [3.501, 6.045, 2.205], [3.704, 3.362, 2.935], [9.802, 0.635, 2.453], [2.84, 4.534, 7.072], [4.584, 0.686, 2.988], [9.392, 0.799, 8.312], [7.004, 0.533, 2.268], [2.23, 0.469, 1.217], [3.06, 2.891, 9.029], [7.002, 9.784, 8.686], [0.935, 2.673, 1.313], [1.145, 5.166, 3.68], [2.13, 9.665, 5.985], [9.892, 5.433, 6.017], [6.466, 5.046, 1.012], [2.405, 9.441, 8.723], [9.231, 4.726, 0.858], [7.753, 7.027, 1.549], [8.729, 2.645, 5.848], [4.966, 8.867, 7.46], [1.657, 5.945, 0.296], [5.8, 4.269, 8.593]], "Si": [[6.35, 4.642, 6.961], [8.554, 9.703, 2.183], [7.439, 7.348, 3.177], [5.835, 5.606, 9.659], [9.934, 5.992, 4.414], [3.621, 1.897, 3.609], [8.965, 8.618, 5.176], [8.307, 0.482, 9.43], [1.255, 1.365, 2.172], [3.098, 6.511, 0.704], [2.018, 3.438, 7.912], [8.143, 7.55, 0.038], [5.314, 1.955, 6.063], [1.976, 8.13, 5.193], [3.053, 9.56, 0.195], [5.921, 9.911, 3.509], [6.939, 2.189, 1.497], [0.22, 5.486, 9.678], [5.445, 0.135, 8.476]]}}, "structure_relaxed_by_dft": {"cubic_cell_side_angstrom": 9.979, "positions_angstrom": {"Al": [[7.875, 4.84, 2.144], [8.882, 6.469, 7.192], [9.633, 1.312, 6.715], [9.6, 3.876, 6.819], [9.651, 3.008, 0.215], [4.167, 7.173, 3.538], [7.377, 2.703, 4.64], [6.29, 7.628, 7.111], [2.874, 4.807, 3.383], [3.075, 8.835, 7.276], [4.784, 2.766, 9.168], [2.089, 1.418, 5.478], [3.695, 5.834, 6.327]], "N": [[5.821, 8.098, 3.446], [3.849, 1.856, 5.318], [8.281, 8.78, 3.566], [5.209, 1.601, 7.76], [5.495, 6.07, 6.769], [0.432, 4.047, 8.64], [8.147, 1.937, 0.316], [6.153, 3.402, 5.866], [1.145, 2.444, 6.745], [1.973, 1.524, 3.653], [9.292, 6.738, 9.033], [8.343, 5.928, 3.683], [7.973, 7.833, 6.36], [0.367, 7.651, 4.826], [7.444, 3.144, 2.835], [2.683, 7.31, 6.482], [8.533, 9.132, 0.528]], "O": [[4.266, 6.019, 9.691], [6.685, 7.023, 9.154], [5.546, 2.38, 0.718], [3.047, 8.081, 0.766], [9.46, 0.118, 5.543], [3.865, 5.71, 4.55], [4.675, 9.919, 9.887], [7.956, 4.887, 7.305], [2.869, 8.244, 3.857], [6.406, 0.971, 4.875], [3.499, 6.061, 2.2], [3.742, 3.369, 2.952], [9.841, 0.594, 2.402], [2.854, 4.507, 7.062], [4.617, 0.7, 3.02], [9.422, 0.81, 8.337], [7.019, 0.554, 2.286], [2.305, 0.502, 1.202], [3.047, 2.9, 9.054], [7.019, 9.808, 8.611], [0.937, 2.648, 1.288], [1.158, 5.174, 3.695], [2.112, 9.666, 5.964], [9.919, 5.446, 6.031], [6.445, 5.039, 1.033], [2.453, 9.572, 8.675], [9.232, 4.691, 0.865], [7.748, 7.008, 1.561], [8.708, 2.645, 5.872], [4.971, 8.874, 7.429], [1.654, 5.867, 0.315], [5.805, 4.267, 8.612]], "Si": [[6.348, 4.649, 6.974], [8.56, 9.705, 2.169], [7.452, 7.353, 3.187], [5.826, 5.603, 9.673], [9.956, 6.008, 4.421], [3.632, 1.907, 3.619], [8.974, 8.633, 5.18], [8.299, 0.489, 9.414], [1.284, 1.349, 2.152], [3.078, 6.501, 0.7], [2.027, 3.423, 7.911], [8.123, 7.524, 0.049], [5.274, 1.985, 6.104], [1.976, 8.144, 5.187], [3.077, 9.576, 0.163], [5.951, 9.916, 3.527], [6.927, 2.195, 1.516], [0.212, 5.454, 9.685], [5.443, 0.122, 8.468]]}}, "run_times": ["a learned potential's quench at 7 K/ps in LAMMPS, 4 melts to a run, 4 runs (398 to 401 atoms): 4,357 to 4,474 s each on 4 vCPUs (AMD EPYC).", "a learned potential's quench of 6 small cells in LAMMPS (81 atoms): 248 s on 4 vCPUs (AMD EPYC).", "r²SCAN relaxation, 6 runs (79 to 81 atoms): 17 to 50 s each on 16 vCPUs (AMD EPYC).", "r²SCAN single point, 6 runs (79 to 81 atoms): 8 to 12 s each on 16 vCPUs (AMD EPYC, Intel Xeon).", "HSE06 single point, 6 runs (79 to 81 atoms): 17 to 25 s each on 16 vCPUs (AMD EPYC)."]}